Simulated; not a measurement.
{"reaction": "BBr3 + Al(C2H5)3 → BBr2CH2CH3 + Al(C2H5)2Br", "what": "Exchange of ligands in the gas: Br on B changes places with C2H5 on the Al of Al(C2H5)3.", "about": "One reaction of two uncharged molecules in the gas. The first is a precursor for atomic layer or chemical vapour deposition, a fragment of one or the product of its earlier exchanges, and the other a co-reactant, etchant, by-product or radical that it may meet. Such reactions run where doses overlap, and are only analogues of those on a surface. The reaction was listed by rule, so the same pair may react faster in another way, and its molecules may never have been made. Each is taken as a monomer, though some, such as BH3 and many of Al's, dimerise. Formulas show which atoms are joined, and no multiple bonds.", "method": {"program": "PySCF 2.15.1, in Gaussian basis sets with density fitting. Elements beyond Kr have scalar-relativistic core potentials, and lighter ones no relativity.", "search": "The learned potential OrbMol-v2 searched each molecule's shapes, conformers and spins. It sought the path from random guesses with the bonds half made, and by drawing the free molecules together, and followed each saddle down on both sides. Isomers of one complex are taken to interconvert freely.", "structures": "The lowest few forms of each molecule and the lowest path's saddles were relaxed in ωB97X-D3(BJ), in def2-TZVP with def2-SVP on C and H. So were that path's intermediates, and the reactants' complex and the deepest one where the potential binds them by over 34 kJ/mol, in one whole spin. That functional also gave the harmonic vibrations (by finite differences), the dipoles, the Mayer bond orders and the Hirshfeld charges, whose free atoms are spherical, spin-restricted Hartree–Fock ones.", "energies": "Single points on those structures in def2-TZVPD, with no counterpoise correction. ωB97M-V is the main method, and each molecule has the spin that is lowest in it. Open shells are unrestricted, and so is a singlet saddle, pair's complex or molecule with a partly filled d shell, where ωB97X-D3(BJ) finds that lower. Those states were tested for stability only in that functional, from which the others start. The d⁰ molecules of Cr, Ru and Os were tested too, unless a doubt says otherwise, but are taken as open shells only where all four functionals prefer that by 8 kJ/mol or more, since exact exchange favours it. Other singlet molecules are restricted and untested. r²SCAN has no exact exchange, and usually puts barriers too low. Spin–orbit coupling is left out, but for the levels of free O, OH and halogen atoms, which are from separate first-order PBE0 runs in our DFT code.", "CCSD(T)": "On restricted Hartree–Fock orbitals with a frozen core, in def2-TZVPP, plus MP2's change on going to def2-QZVPP. It isn't extrapolated to a complete basis. Transition metals' outer s and p shells, and the d shells of Ga to Br and In to I, are correlated in these valence bases with no counterpoise correction, which overbinds their saddles and complexes (by up to 26 kJ/mol, or 39%, in a few tests in MP2).", "thermal_terms": "Ideal gases at 1 bar, of rigid rotors with unscaled harmonic vibrations, each in one conformer. The entropy of modes under about 100 cm⁻¹ is damped by Grimme's formula. All the methods share these terms.", "rates": "Transition-state theory from the free reactants over each saddle, with Eckart's tunnelling. That is in series with their meeting, as hard spheres 5 Å across, and with the products' parting, by detailed balance with such a meeting (or for a single product, with its falling apart at kT/h). They're forward rates, in the limit of high pressure, with any complex in a steady state. An error of 10 kJ/mol changes one eightfold at 300 °C. The shared entropies' error can be tenfold too, and isn't in the spread."}, "known_errors": ["Against measurements on small molecules, ωB97M-V missed three of our five marks. Its reaction enthalpies are off by 7 kJ/mol on average (8%) in 27 cases with no transition metal, which passed, and by 20 (24%) in 14 with one, which missed. Its 16 rates of abstraction are off threefold on average, which passed. Its 12 other rates are off twentyfold, and their changes between like cases by 106%, which missed. The worst are its only two of transition metals: Ti(NMe2)4 with NH3 is ten million times too slow, for no known reason, and Fe(CO)4 with H2, which changes spin, 20,000 times too fast. Its 20 activation energies are off by 7 kJ/mol (42%), which missed. In that order CCSD(T), which lacks that Ti case, is off by 6%, 16%, elevenfold, eightfold and 21%. Four more cases have no calculated rate. Nearly all the rates are of silanes and germanes, and none is of Mo, W, Ru, Rh or Ir, nor of an exchange between centres, a silylation, an addition to an oxo or a transfer of O.", "In 47 random cases with a rate, most of them small, a separate search from other random starts gave one over ten times higher in 1 (2%), by 300,000 times, and over ten times lower in 2.", "DFT refines only the potential's lowest saddle for a stage, unless that fails. "], "molecules": {"BBr3": {"spin": "singlet", "reacting_bonds": ["B–Br 1.89 Å, order 1.38"], "charges_e": ["B +0.09"], "dipole_D": 0.0, "symmetry_number": 6}, "Al(C2H5)3": {"spin": "singlet", "reacting_bonds": ["Al–C 1.96 Å, order 1.03"], "charges_e": ["Al +0.57"], "dipole_D": 0.0, "symmetry_number": 3}, "BBr2CH2CH3": {"spin": "singlet", "reacting_bonds": ["B–C 1.56 Å, order 1.17"], "charges_e": ["B +0.14"], "dipole_D": 1.62, "symmetry_number": 1}, "Al(C2H5)2Br": {"spin": "singlet", "reacting_bonds": ["Al–Br 2.27 Å, order 1.12"], "charges_e": ["Al +0.54"], "dipole_D": 2.27, "symmetry_number": 2}}, "reaction_enthalpy_at_298_K_kJ_mol": {"ωB97M-V": -139.7, "PW6B95-D3(BJ)": -137.7, "PBE0-D3(BJ)": -137.6, "r²SCAN-D4": -137.5, "CCSD(T)": -138.4, "range": "2.2 kJ/mol, 2% of their mean size", "signs": "agree"}, "of_which_zero_point_kJ_mol": 5.8, "reaction_entropy_at_298_K_J_mol_K": 9.2, "ωB97M-V_reaction_free_energy_at_1_bar_kJ_mol": {"100 °C": -143.2, "200 °C": -144.3, "300 °C": -145.3, "400 °C": -146.2}, "paths": [{"whole_spin": "singlet", "tries": 208, "path": "The lowest found. A lower one may exist.", "stages": [{"imaginary_mode_cm-1": "206i", "enthalpy_over_the_free_reactants_at_298_K_kJ_mol": {"ωB97M-V": -5.1, "PW6B95-D3(BJ)": -10.6, "PBE0-D3(BJ)": -9.6, "r²SCAN-D4": -5.9, "range": "5.5 kJ/mol, of values near zero", "signs": "agree"}, "of_which_zero_point_kJ_mol": 6.3, "entropy_at_298_K_J_mol_K": -191.3, "parting": ["B–Br 1.96 Å, order 1.11", "Al–C 2.01 Å, order 0.88"], "forming": ["B–C 2.59 Å, order 0.21", "Al–Br 2.64 Å, order 0.33"], "charge_on_the_first_reactants_atoms_e": 0.15, "structure_Å": "Br 0.00 0.00 0.00; B 0.75 -1.49 -0.90; Br 0.48 -3.27 -0.26; Br 2.38 -1.17 -1.94; Al 0.57 -1.95 -3.69; C 0.92 -3.87 -3.89; H 0.28 -4.45 -3.20; H 0.57 -4.13 -4.91; C 2.38 -4.31 -3.72; H 2.54 -5.37 -3.98; H 2.73 -4.17 -2.69; H 3.06 -3.71 -4.37; C 1.06 -0.67 -5.09; H 0.62 -1.01 -6.05; H 2.16 -0.73 -5.25; C 0.66 0.79 -4.82; H 1.07 1.15 -3.86; H 1.00 1.48 -5.60; H -0.44 0.89 -4.75; C -1.10 -1.40 -2.72; H -1.48 -1.77 -1.76; H -1.20 -0.31 -2.72; C -2.00 -2.02 -3.83; H -2.01 -3.12 -3.78; H -3.04 -1.68 -3.73; H -1.68 -1.73 -4.85"}], "lowest_complexes_found": [{"what": "the products' complex", "enthalpy_over_the_free_reactants_at_298_K_kJ_mol": {"ωB97M-V": -191.5, "PW6B95-D3(BJ)": -192.5, "PBE0-D3(BJ)": -196.9, "r²SCAN-D4": -185.7, "range": "11.2 kJ/mol, 6% of their mean size", "signs": "agree"}, "entropy_at_298_K_J_mol_K": -185.6, "parting": ["B–Br 2.14 Å, order 0.77", "Al–C 4.22 Å, order 0.00"], "forming": ["B–C 1.58 Å, order 1.20", "Al–Br 2.45 Å, order 0.61"], "other_bonds_between_the_two": ["Br–Al 2.46 Å, order 0.60"], "charge_on_the_first_reactants_atoms_e": 0.02}, {"what": "the reactants' complex", "enthalpy_over_the_free_reactants_at_298_K_kJ_mol": {"ωB97M-V": -29.6, "PW6B95-D3(BJ)": -27.3, "PBE0-D3(BJ)": -36.1, "r²SCAN-D4": -24.8, "range": "11.3 kJ/mol, 38% of their mean size", "signs": "agree"}, "entropy_at_298_K_J_mol_K": -185.2, "parting": ["B–Br 2.01 Å, order 1.13", "Al–C 2.09 Å, order 0.53"], "forming": ["B–C 1.65 Å, order 0.87", "Al–Br 4.51 Å, order 0.02"], "charge_on_the_first_reactants_atoms_e": -0.51}]}], "rates": {"°C": [100, 200, 300, 400], "log10_rate_constant_cm3_per_molecule_and_s": {"ωB97M-V": [-15.7, -15.7, -15.7, -15.6], "PW6B95-D3(BJ)": [-15.0, -15.1, -15.2, -15.2], "PBE0-D3(BJ)": [-15.1, -15.2, -15.3, -15.3], "r²SCAN-D4": [-15.6, -15.6, -15.6, -15.5], "range": [0.7, 0.6, 0.5, 0.4]}, "ωB97M-V_log10_chance_per_collision": [-6.1, -6.2, -6.2, -6.1], "ωB97M-V_limited_at_300_°C_by": "a saddle", "ωB97M-V_tunnelling_factor_at_the_highest_saddle": [1.0, 1.0, 1.0, 1.0]}, "doubts": ["Some of these results are doubtful; see the notes after them."], "notes_on_the_results": {"doubts": ["Its highest saddle lies below the free reactants in electronic energy, where transition-state theory overstates the rate. No barrier was sought on the way into the complex before it."]}, "run_times": ["search over shapes, conformers and spins, with the learned potential OrbMol-v2, 4 runs (4 to 22 atoms): 14 to 98 s each on 4 vCPUs (AMD EPYC).", "ωB97X-D3(BJ) relaxations and vibrations, and single points in four functionals, in PySCF, 4 runs (4 to 22 atoms): 130 to 856 s each on 8 vCPUs (AMD EPYC).", "search for a reaction's path, with the learned potential OrbMol-v2, 2 runs (26 atoms): 1,030 to 1,272 s each on 16 vCPUs (AMD EPYC).", "ωB97X-D3(BJ) saddle search and vibrations, and single points in four functionals, in PySCF (26 atoms): 2,898 s on 16 vCPUs (AMD EPYC).", "ωB97X-D3(BJ) relaxation of a complex, its vibrations, and single points in four functionals, in PySCF, 2 runs (26 atoms): 4,359 to 5,062 s each on 16 vCPUs (AMD EPYC, Intel Xeon).", "CCSD(T) in a triple-zeta basis, and MP2 in that and a quadruple-zeta one, in PySCF (4 atoms): 186 s on 8 vCPUs (AMD EPYC).", "CCSD(T) in a triple-zeta basis, and MP2 in that and a quadruple-zeta one, in PySCF (22 atoms): 1,993 s on 32 vCPUs (AMD EPYC).", "CCSD(T) in a triple-zeta basis, and MP2 in that and a quadruple-zeta one, in PySCF, 2 runs (10 to 16 atoms): 556 to 1,607 s each on 16 vCPUs (AMD EPYC)."]}